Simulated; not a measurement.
{"formula": "Fr2TlF4", "space_group": "I4/mmm", "property": "plasma frequency and Fermi velocity", "method": {"name": "r²SCAN", "program": "The DFT code and BoltzTraP2 26.3.1", "known_error": "In our tests on 28 metals, its plasma frequencies missed the measured ones by 13% in the median and were mostly too high, most of all in the magnets Fe and FeSn, at 1.7 and 2.6 times the measured."}, "notes": ["BoltzTraP2 interpolated the bands from 278 irreducible k-points. The sums over the Fermi surface are at 300 K, without spin–orbit coupling. The plasma frequency is Drude's, unscreened. All electrons are taken to have one mean free path λ, which isn't calculated. Correlations that make electrons heavier are left out.", "The remaining notes are on the crystal's structure and ground state.", "Nearly all the compounds of Fr from which the hull is built are copies of like elements' compounds, so a missing competing phase is likelier than usual."], "structure": {"cell": {"a": 4.701, "c": 15.354}, "sites": [["Fr", "4e", 0, 0, 0.3521], ["Tl", "2a", 0, 0, 0], ["F", "4c", 0, 0.5, 0], ["F", "4e", 0, 0, 0.156]], "relaxed_in": "r²SCAN", "starting_structure": "a guess, made by putting other elements into another crystal's structure, with its cell estimated from like compounds, by learned potentials and a fit to DFT's volumes"}, "values": {"plasma_frequency_eV": 2.16, "rms_fermi_velocity_1e5_m_per_s": 5.19, "resistivity_times_mean_free_path_1e-16_ohm_m2": 55.5, "lowest_plasma_frequency_eV": 0.32, "highest_plasma_frequency_eV": 2.64, "resistivity_times_mean_free_path_along_best_axis_1e-16_ohm_m2": 37.2, "resistivity_times_mean_free_path_along_worst_axis_1e-16_ohm_m2": null}, "ground_state": {"method": "r²SCAN", "program": "dft", "energy_above_hull_meV_per_atom": 64, "magnetic_order": "none"}, "notes_on_the_results": {"notes": ["The plasma frequency is 2.64 eV in the ab plane and 0.32 along c, with a root mean square of 2.16. On their own k-mesh, these sums have 0.16 states per eV and atom at the Fermi level.", "The resistivity times λ is 37.2 × 10⁻¹⁶ Ω m² in the ab plane and 2600 along c, with a harmonic mean of 55.5. A product of over 999 isn't given as a value, since it is only rough, and the k-mesh's noise can make it far too low."]}, "run_times": {"this_property": ["r²SCAN single point with band energies, 2 runs (7 atoms, 288 k-points): 21 s (bands at 48 k-points) and 29 s (bands at 117 k-points) on 4 vCPUs (Intel Xeon).", "r²SCAN single point with band energies, 3 runs (7 atoms, 288 k-points): from 18 s (bands at 320 k-points) to 19 s (bands at 278 k-points) on 16 vCPUs (Intel Xeon), summing to 56 s.", "BoltzTraP2, band interpolation and Boltzmann transport, 3 runs (7 atoms, 1 band): from 2 s (48 irreducible k-points) to 2 s (278 irreducible k-points) on 4 vCPUs (AMD EPYC), summing to 6 s.", "Together these used 19 vCPU-minutes."]}}